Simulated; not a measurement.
{"material": "F-43m BeSe(110) on Pa-3 ZnSe₂(110)", "family": "junctions of semiconductors and insulators", "design": {"substrate": "ZnSe2", "film": "BeSe", "fit": 1}, "method": "One abrupt interface between two stoichiometric slabs in vacuum, at 0 K, with the film strained to the substrate. Indices are on the axes of each space group's standard setting. Each crystal was relaxed beforehand in r²SCAN+rVV10 in VASP. The learned potential PET-MAD ranked its faces and endings, and with D3 chose the arrangement, and but for magnetic metals and some other magnets set the film's thinning and inner displacements and each slab's far face, which DFT holds as they are. r²SCAN+rVV10 in our DFT code (PAW, 480 eV, dipole correction) relaxed up to 6 Å on each side of the interface, and the same atoms of each slab alone, for up to three pairs of endings. The values are those of the pair with the highest work of separation less the cost of its two cuts, which is the potential's less what the bare slabs gain in DFT. Band edges are those of the unstrained bulk crystals in HSE06, plus any spin–orbit shift from r²SCAN in VASP, lined up by the atoms' potentials in each slab's middle, and followed to the interface along any field there.", "check_against_measurements": {"summary": "The valence offsets were compared with published measurements on 103 pairs, whatever face was measured, and the conduction offsets on 40, many of them derived from measured gaps. They were 0.91 and 0.93 eV off (root mean square). Half of the valence offsets were within 0.38 eV, but 19 missed by over 1 eV, and the worst by 3.9 eV. Sorted afterwards, those with a face that is said to be made neutral by a partly filled plane, or with a warning of a field, did no better than predicting no change, and those with a gap of over 6 eV were about 1.2 eV off. The work and the dipole are unchecked. About a fifth of the library was added after this comparison: most of its magnets, ordered alloys and semimetals, every crystal of over 24 atoms, and those with Pr, Nd or a noble gas.", "properties": {"valence offset": {"bar": "missed, with a mean error in a change of 0.92 eV, against a bar of 0.35 and 1.76 for predicting no change", "least_change_taken_as_resolved": "0.95 eV"}, "conduction offset": {"bar": "missed, with a mean error in a change of 0.70 eV, against a bar of 0.35 and 1.42 for predicting no change", "least_change_taken_as_resolved": "0.95 eV"}}}, "known_limit": "Our DFT code often warns that a k-mesh, which is shifted off Γ, lacks the crystal's symmetry. For 107 bulk crystals with that warning, the HSE06 gaps were within 0.1 eV of VASP's. Its effect on the slabs is untested.", "warnings": ["Nothing tests how far the two crystals would react in time, or whether this interface could be grown. Other faces, endings or oxygen contents can give very different values."], "caution": "Some of these results are doubtful; see the notes after them.", "substrate": {"formula": "ZnSe2", "space_group": "Pa-3", "lattice_lengths_A": [6.28, 6.28, 6.28], "face": "(110)", "cells_in_the_ending": 1, "outer_planes_before_relaxing": "Se, Zn₂Se₂ at 1.0 Å, Se₂ at 2.1 Å (the cut goes through a plane of Se₂, and leaves it partly filled, with Se)", "on_the_relaxed_bare_face": "each element's outermost atom lies at a depth of 0.0 Å for Se and 1.4 Å for Zn", "hse06_gap_eV": 1.65, "r2scan_rvv10_gap_without_spin_orbit_coupling_eV": 1.12, "spin_orbit_coupling_included": true, "bare_ionisation_energy_eV": 5.49, "bare_electron_affinity_eV": 3.83}, "film": {"formula": "BeSe", "space_group": "F-43m", "lattice_lengths_A": [5.156, 5.156, 5.156], "face": "(110)", "cells_in_the_ending": 1, "outer_planes_before_relaxing": "BeSe, BeSe at 1.8 Å", "on_the_relaxed_bare_face": "each element's outermost atom lies at a depth of 0.0 Å for Se and 0.5 Å for Be", "note": "The lattice lengths are the unstrained crystal's, and the bare levels the strained film's.", "hse06_gap_eV": 3.34, "r2scan_rvv10_gap_without_spin_orbit_coupling_eV": 3.06, "spin_orbit_coupling_included": true, "bare_ionisation_energy_eV": 6.36, "bare_electron_affinity_eV": 3.02}, "fit": "3 cells of BeSe(110) on 1 of ZnSe₂(110), with [1-1-2] along [001], in 55.8 Å² and 120 atoms; the film is strained by −0.5% and −0.5% in the plane and +0.4% along its normal", "values": {"valence_offset_eV": -0.72, "conduction_offset_eV": 0.96, "work_of_separation_J_per_m2": 0.46, "shortest_distance_across_A": 2.25, "interface_dipole_eV": 0.15, "alignment": "straddling (type I), with the lower conduction edge in ZnSe₂ and the higher valence edge in ZnSe₂"}, "standard_errors": {}, "definitions": {"valence_offset_eV": "The film's valence edge less the substrate's.", "conduction_offset_eV": "The film's conduction edge less the substrate's.", "work_of_separation_J_per_m2": "The energy to part the interface into two relaxed slabs, with the film still strained.", "shortest_distance_across_A": "The shortest distance between an atom of the substrate and one of the film.", "interface_dipole_eV": "How far joining raises the film's levels against the substrate's, from where a common vacuum level puts them."}, "search": ["the learned potential PET-MAD, with D3's dispersion, relaxed 32 placings, and has a work of separation of 0.45 J/m² for this one", "ZnSe₂ ends, before relaxing and in one cell of its face, in Se, Zn₂Se₂ at 1.0 Å, Se₂ at 2.1 Å (the cut goes through a plane of Se₂, and leaves it partly filled, with Se)", "BeSe ends, before relaxing and in one cell of its face, in BeSe, BeSe at 1.8 Å"], "other_endings": [], "bonding": "shortest distance across 2.25 Å (Be–Se, the film's atom first); contacts within 1.17 times their covalent radii and 0.7 Å of both atoms' shortest: Be–Se 1.8 per nm² at 2.25 Å, Se–Zn 1.8 per nm² at 2.66 Å", "structure": {"cell_A": [[6.28, 0.0, 0.0], [0.0, 8.881, 0.0], [0.0, 0.0, 53.76]], "symbols": "Se Zn Zn Se Se Se Se Zn Zn Se Se Se Se Zn Zn Se Se Se Se Zn Zn Se Se Se Se Zn Zn Se Se Se Se Zn Zn Se Se Se Se Zn Zn Se Se Se Se Zn Zn Se Se Se Se Zn Zn Se Se Se Se Zn Zn Se Se Se Be Se Be Se Be Se Be Se Be Se Be Se Be Se Be Se Be Se Be Se Be Se Be Se Be Se Be Se Be Se Be Se Be Se Be Se Be Se Be Se Be Se Be Se Be Se Be Se Be Se Be Se Be Se Be Se Be Se Be Se", "substrate_atoms": 60, "positions_from_the_learned_potential_A": [[5.27, 6.66, 6.72], [3.24, 2.3, 8.21], [3.23, 6.68, 8.06], [5.52, 1.34, 7.64], [0.81, 3.15, 7.71], [0.6, 6.74, 8.49], [3.87, 4.52, 9.11], [6.22, 0.06, 9.79], [0.17, 4.4, 9.88], [2.38, 0.93, 10.05], [3.82, 7.94, 10.1], [2.46, 4.44, 11.02], [5.61, 2.23, 11.23], [3.14, 6.66, 12.21], [3.14, 2.22, 12.21], [5.6, 5.69, 12.21], [0.68, 7.63, 12.21], [0.68, 2.22, 13.18], [3.82, 0.0, 13.47], [0.0, 4.44, 14.43], [0.0, 0.0, 14.43], [2.46, 5.41, 14.43], [3.82, 3.47, 14.43], [2.46, 0.0, 15.4], [5.6, 6.66, 15.69], [3.14, 2.22, 16.65], [3.14, 6.66, 16.65], [5.6, 1.25, 16.65], [0.68, 3.19, 16.65], [0.68, 6.66, 17.62], [3.82, 4.44, 17.91], [0.0, 0.0, 18.88], [0.0, 4.44, 18.88], [2.46, 0.97, 18.88], [3.82, 7.91, 18.88], [2.46, 4.44, 19.84], [5.6, 2.22, 20.13], [3.14, 6.66, 21.1], [3.14, 2.22, 21.1], [5.6, 5.69, 21.1], [0.68, 7.63, 21.1], [0.68, 2.22, 22.06], [3.82, 0.0, 22.35], [0.01, 4.46, 23.3], [0.03, 0.0, 23.28], [2.46, 5.44, 23.34], [3.79, 3.49, 23.33], [2.47, 8.88, 24.29], [5.61, 6.66, 24.54], [3.03, 2.25, 25.53], [3.3, 6.72, 25.66], [5.5, 1.36, 25.39], [0.6, 3.25, 25.57], [0.69, 6.56, 26.48], [3.79, 4.39, 26.91], [6.26, 8.8, 27.22], [6.19, 4.51, 27.82], [2.27, 0.93, 27.55], [3.88, 8.04, 27.79], [2.28, 4.73, 28.7], [2.63, 6.89, 46.49], [4.49, 7.79, 47.04], [5.46, 7.11, 45.15], [1.28, 7.84, 45.08], [2.33, 7.1, 43.25], [4.43, 7.84, 43.28], [5.47, 7.11, 41.45], [1.29, 7.84, 41.45], [2.33, 7.11, 39.62], [4.43, 7.84, 39.62], [5.47, 7.11, 37.79], [1.29, 7.84, 37.79], [2.33, 7.11, 35.96], [4.43, 7.84, 35.96], [5.46, 7.09, 34.15], [1.28, 7.84, 34.13], [2.28, 7.09, 32.27], [4.39, 7.84, 32.34], [5.67, 6.98, 30.87], [1.29, 7.82, 30.4], [0.54, 3.93, 46.49], [2.4, 4.83, 47.04], [3.36, 4.15, 45.15], [5.47, 4.88, 45.08], [0.24, 4.14, 43.25], [2.34, 4.88, 43.28], [3.38, 4.15, 41.45], [5.47, 4.88, 41.45], [0.24, 4.15, 39.62], [2.33, 4.88, 39.62], [3.38, 4.15, 37.79], [5.47, 4.88, 37.79], [0.24, 4.15, 35.96], [2.33, 4.88, 35.96], [3.37, 4.15, 34.13], [5.48, 4.87, 34.1], [0.25, 4.15, 32.25], [2.34, 4.88, 32.29], [3.38, 4.0, 30.52], [5.46, 4.88, 30.35], [4.72, 0.97, 46.49], [0.31, 1.87, 47.04], [1.27, 1.19, 45.15], [3.38, 1.92, 45.08], [4.43, 1.18, 43.25], [0.25, 1.92, 43.28], [1.28, 1.19, 41.45], [3.38, 1.92, 41.45], [4.42, 1.19, 39.62], [0.24, 1.92, 39.62], [1.28, 1.19, 37.79], [3.38, 1.92, 37.79], [4.42, 1.19, 35.96], [0.24, 1.92, 35.96], [1.3, 1.19, 34.16], [3.39, 1.93, 34.16], [4.45, 1.2, 32.34], [0.27, 1.94, 32.32], [1.63, 1.0, 30.93], [3.54, 1.84, 30.5]], "relaxed_positions_A": [[5.27, 6.66, 6.72], [3.24, 2.3, 8.21], [3.23, 6.68, 8.06], [5.52, 1.34, 7.64], [0.81, 3.15, 7.71], [0.6, 6.74, 8.49], [3.87, 4.52, 9.11], [6.22, 0.06, 9.79], [0.17, 4.4, 9.88], [2.38, 0.93, 10.05], [3.82, 7.94, 10.1], [2.46, 4.44, 11.02], [5.61, 2.23, 11.23], [3.14, 6.66, 12.21], [3.14, 2.22, 12.21], [5.6, 5.69, 12.21], [0.68, 7.63, 12.21], [0.68, 2.22, 13.18], [3.82, 0.0, 13.47], [0.0, 4.44, 14.43], [0.0, 0.0, 14.43], [2.46, 5.41, 14.43], [3.82, 3.47, 14.43], [2.46, 0.0, 15.4], [5.6, 6.66, 15.69], [3.14, 2.22, 16.65], [3.14, 6.66, 16.65], [5.6, 1.25, 16.65], [0.68, 3.19, 16.65], [0.68, 6.66, 17.62], [3.82, 4.44, 17.91], [0.0, 0.0, 18.88], [0.0, 4.44, 18.88], [2.46, 0.97, 18.88], [3.82, 7.91, 18.88], [2.46, 4.44, 19.84], [5.6, 2.22, 20.13], [3.14, 6.66, 21.1], [3.14, 2.22, 21.1], [5.6, 5.69, 21.1], [0.68, 7.63, 21.1], [0.68, 2.22, 22.06], [3.82, 0.0, 22.35], [0.02, 4.46, 23.28], [0.02, 0.0, 23.27], [2.47, 5.45, 23.36], [3.78, 3.49, 23.34], [2.46, 8.89, 24.29], [5.61, 6.67, 24.54], [3.0, 2.24, 25.52], [3.32, 6.74, 25.67], [5.5, 1.35, 25.4], [0.59, 3.26, 25.57], [0.69, 6.57, 26.49], [3.79, 4.4, 26.93], [6.27, 8.8, 27.21], [6.17, 4.53, 27.82], [2.27, 0.94, 27.59], [3.87, 8.05, 27.83], [2.27, 4.73, 28.72], [2.64, 6.88, 46.51], [4.5, 7.78, 47.06], [5.46, 7.1, 45.17], [1.29, 7.84, 45.11], [2.34, 7.1, 43.27], [4.44, 7.83, 43.3], [5.47, 7.1, 41.47], [1.29, 7.84, 41.47], [2.33, 7.1, 39.64], [4.43, 7.84, 39.64], [5.47, 7.1, 37.81], [1.29, 7.84, 37.81], [2.33, 7.1, 35.98], [4.43, 7.84, 35.98], [5.47, 7.09, 34.17], [1.29, 7.83, 34.15], [2.29, 7.08, 32.28], [4.39, 7.84, 32.36], [5.66, 6.98, 30.87], [1.29, 7.81, 30.41], [0.54, 3.92, 46.51], [2.41, 4.82, 47.06], [3.37, 4.14, 45.17], [5.47, 4.88, 45.11], [0.24, 4.13, 43.27], [2.34, 4.87, 43.3], [3.38, 4.14, 41.47], [5.48, 4.88, 41.47], [0.24, 4.14, 39.64], [2.34, 4.88, 39.64], [3.38, 4.14, 37.81], [5.48, 4.88, 37.81], [0.24, 4.14, 35.98], [2.34, 4.88, 35.98], [3.38, 4.14, 34.14], [5.48, 4.87, 34.12], [0.25, 4.15, 32.26], [2.33, 4.87, 32.3], [3.38, 4.0, 30.53], [5.46, 4.88, 30.36], [4.73, 0.96, 46.51], [0.31, 1.86, 47.06], [1.28, 1.18, 45.17], [3.38, 1.92, 45.11], [4.43, 1.17, 43.27], [0.25, 1.91, 43.3], [1.29, 1.18, 41.47], [3.38, 1.92, 41.47], [4.43, 1.18, 39.64], [0.24, 1.92, 39.64], [1.29, 1.18, 37.81], [3.38, 1.92, 37.81], [4.43, 1.18, 35.98], [0.24, 1.92, 35.98], [1.31, 1.18, 34.17], [3.4, 1.92, 34.18], [4.46, 1.19, 32.35], [0.27, 1.93, 32.34], [1.62, 0.99, 30.92], [3.54, 1.84, 30.52]], "largest_force_eV_per_A": 0.026}, "notes_on_the_results": {"warnings": ["ZnSe₂'s bare levels, and so the dipole, are those of its partly filled plane, and may be far from a real surface's. So may the line-up, where the crystals hardly bond."]}, "run_times": ["structure search with the learned potential PET-MAD and D3 (120 atoms): 171 s on 16 vCPUs (AMD EPYC).", "r²SCAN+rVV10 potentials and edges of a bulk crystal in our DFT code, 2 runs (2 to 12 atoms): 4 to 5 s each on 16 vCPUs (AMD EPYC, Intel Xeon).", "HSE06 band edges of a bulk crystal in our DFT code, 2 runs (2 to 12 atoms): 9 to 35 s each on 16 vCPUs (AMD EPYC, Intel Xeon).", "r²SCAN+rVV10 relaxation of a slab in our DFT code, 3 runs (60 to 120 atoms): 54 to 298 s each on 16 vCPUs (Intel Xeon).", "r²SCAN+rVV10 single point of a slab in our DFT code, 3 runs (60 to 120 atoms): 54 to 174 s each on 16 vCPUs (Intel Xeon)."]}